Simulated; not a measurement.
{"reaction": "Ir(acac)(cod) + CH3CH2I → Ir(C2H5)(acac)(cod)I", "what": "Oxidative addition in the gas: the metal inserts into the C–I bond of CH3CH2I.", "abbreviations": {"acac": "acetylacetonate, C5H7O2", "cod": "1,5-cyclooctadiene, C8H12"}, "about": "One reaction of two uncharged molecules in the gas. The first is a precursor for atomic layer or chemical vapour deposition, a fragment of one or the product of its earlier exchanges, and the other a co-reactant, etchant, by-product or radical that it may meet. Such reactions run where doses overlap, and are only analogues of those on a surface. The reaction was listed by rule, so the same pair may react faster in another way, and its molecules may never have been made. Each is taken as a monomer, though some, such as BH3 and many of Al's, dimerise. Formulas show which atoms are joined, and no multiple bonds.", "method": {"program": "PySCF 2.15.1, in Gaussian basis sets with density fitting. Elements beyond Kr have scalar-relativistic core potentials, and lighter ones no relativity.", "search": "The learned potential OrbMol-v2 searched each molecule's shapes, conformers and spins. It sought the path from random guesses with the bonds half made, and by drawing the free molecules together, and followed each saddle down on both sides. Isomers of one complex are taken to interconvert freely.", "structures": "The lowest few forms of each molecule and the lowest path's saddles were relaxed in ωB97X-D3(BJ), in def2-TZVP with def2-SVP on C and H. So were that path's intermediates, and the reactants' complex and the deepest one where the potential binds them by over 34 kJ/mol, in one whole spin. That functional also gave the harmonic vibrations (by finite differences), the dipoles, the Mayer bond orders and the Hirshfeld charges, whose free atoms are spherical, spin-restricted Hartree–Fock ones.", "energies": "Single points on those structures in def2-TZVPD, with no counterpoise correction. ωB97M-V is the main method, and each molecule has the spin that is lowest in it. Open shells are unrestricted, and so is a singlet saddle, pair's complex or molecule with a partly filled d shell, where ωB97X-D3(BJ) finds that lower. Those states were tested for stability only in that functional, from which the others start. The d⁰ molecules of Cr, Ru and Os were tested too, unless a doubt says otherwise, but are taken as open shells only where all four functionals prefer that by 8 kJ/mol or more, since exact exchange favours it. Other singlet molecules are restricted and untested. r²SCAN has no exact exchange, and usually puts barriers too low. Spin–orbit coupling is left out, but for the levels of free O, OH and halogen atoms, which are from separate first-order PBE0 runs in our DFT code.", "thermal_terms": "Ideal gases at 1 bar, of rigid rotors with unscaled harmonic vibrations, each in one conformer. The entropy of modes under about 100 cm⁻¹ is damped by Grimme's formula. All the methods share these terms.", "rates": "Transition-state theory from the free reactants over each saddle, with Eckart's tunnelling. That is in series with their meeting, as hard spheres 5 Å across, and with the products' parting, by detailed balance with such a meeting (or for a single product, with its falling apart at kT/h). They're forward rates, in the limit of high pressure, with any complex in a steady state. An error of 10 kJ/mol changes one eightfold at 300 °C. The shared entropies' error can be tenfold too, and isn't in the spread."}, "known_errors": ["Against measurements on small molecules, ωB97M-V missed three of our five marks. Its reaction enthalpies are off by 7 kJ/mol on average (8%) in 27 cases with no transition metal, which passed, and by 20 (24%) in 14 with one, which missed. Its 16 rates of abstraction are off threefold on average, which passed. Its 12 other rates are off twentyfold, and their changes between like cases by 106%, which missed. The worst are its only two of transition metals: Ti(NMe2)4 with NH3 is ten million times too slow, for no known reason, and Fe(CO)4 with H2, which changes spin, 20,000 times too fast. Its 20 activation energies are off by 7 kJ/mol (42%), which missed. In that order CCSD(T), which lacks that Ti case, is off by 6%, 16%, elevenfold, eightfold and 21%. Four more cases have no calculated rate. Nearly all the rates are of silanes and germanes, and none is of Mo, W, Ru, Rh or Ir, nor of an exchange between centres, a silylation, an addition to an oxo or a transfer of O.", "In 47 random cases with a rate, most of them small, a separate search from other random starts gave one over ten times higher in 1 (2%), by 300,000 times, and over ten times lower in 2.", "DFT refines only the potential's lowest saddle for a stage, unless that fails. "], "molecules": {"Ir(acac)(cod)": {"spin": "singlet", "charges_e": ["Ir +0.20"], "dipole_D": 1.87, "symmetry_number": 2}, "CH3CH2I": {"spin": "singlet", "reacting_bonds": ["C–I 2.13 Å, order 1.03"], "charges_e": ["C -0.08"], "dipole_D": 1.91, "symmetry_number": 1}, "Ir(C2H5)(acac)(cod)I": {"spin": "singlet", "reacting_bonds": ["Ir–C 2.14 Å, order 0.95", "Ir–I 2.65 Å, order 0.89"], "charges_e": ["Ir +0.31"], "dipole_D": 5.56, "symmetry_number": 1}}, "the_parted_bond_in_the_product": "C–I 3.23 Å, order 0.03", "reaction_enthalpy_at_298_K_kJ_mol": {"ωB97M-V": -52.5, "PW6B95-D3(BJ)": -46.7, "PBE0-D3(BJ)": -42.0, "r²SCAN-D4": -53.2, "range": "11.2 kJ/mol, 23% of their mean size", "signs": "agree"}, "of_which_zero_point_kJ_mol": 10.3, "reaction_entropy_at_298_K_J_mol_K": -200.8, "ωB97M-V_reaction_free_energy_at_1_bar_kJ_mol": {"100 °C": 22.8, "200 °C": 43.2, "300 °C": 63.5, "400 °C": 83.7}, "paths": [{"whole_spin": "singlet", "tries": 208, "path": "The lowest found. A lower one may exist.", "stages": [{"saddle_between": "the reactants' complex and the product, by descents in DFT", "imaginary_mode_cm-1": "405i", "enthalpy_over_the_free_reactants_at_298_K_kJ_mol": {"ωB97M-V": 129.3, "PW6B95-D3(BJ)": 119.1, "PBE0-D3(BJ)": 120.9, "r²SCAN-D4": 106.8, "range": "22.5 kJ/mol, 19% of their mean size", "signs": "agree"}, "of_which_zero_point_kJ_mol": 0.0, "entropy_at_298_K_J_mol_K": -183.8, "parting": ["C–I 2.50 Å, order 0.64"], "forming": ["Ir–C 2.68 Å, order 0.30", "Ir–I 2.72 Å, order 0.55"], "charge_on_the_first_reactants_atoms_e": -0.05, "structure_Å": "Ir 0.00 0.00 0.00; C 2.18 -3.88 -0.90; H 3.03 -3.43 -1.43; H 1.87 -4.80 -1.41; H 2.52 -4.14 0.11; C 1.07 -2.86 -0.78; O 1.42 -1.72 -0.40; C -0.26 -3.27 -1.09; H -0.39 -4.31 -1.39; C -1.39 -2.46 -1.10; C -2.71 -3.06 -1.53; H -3.44 -2.96 -0.70; H -2.63 -4.12 -1.80; H -3.11 -2.49 -2.38; O -1.47 -1.22 -0.80; C 1.83 0.94 0.39; H 2.42 0.26 1.02; C 0.81 1.67 1.04; H 0.71 1.50 2.11; C 0.32 3.03 0.55; H 0.08 3.67 1.42; H 1.13 3.55 0.01; C -0.92 2.89 -0.35; H -0.99 3.70 -1.09; H -1.83 2.96 0.27; C -0.95 1.53 -1.03; H -1.94 1.21 -1.36; C 0.15 1.00 -1.81; H -0.12 0.33 -2.63; C 1.47 1.75 -1.99; H 1.29 2.83 -1.97; H 1.88 1.53 -2.99; C 2.49 1.34 -0.91; H 3.24 2.13 -0.74; H 3.05 0.45 -1.27; C -2.12 1.18 2.77; H -1.97 0.76 3.77; H -1.38 1.98 2.61; H -3.12 1.66 2.73; C -2.07 0.14 1.69; H -2.31 0.52 0.70; H -2.68 -0.75 1.88; I -0.15 -1.30 2.38"}]}], "rates": {"°C": [100, 200, 300, 400], "log10_rate_constant_cm3_per_molecule_and_s": {"ωB97M-V": [-34.2, -30.3, -27.7, -25.9], "PW6B95-D3(BJ)": [-32.8, -29.1, -26.8, -25.1], "PBE0-D3(BJ)": [-33.0, -29.3, -26.9, -25.2], "r²SCAN-D4": [-31.0, -27.8, -25.6, -24.1], "range": [3.2, 2.5, 2.1, 1.8]}, "ωB97M-V_log10_chance_per_collision": [-24.5, -20.6, -18.1, -16.3], "ωB97M-V_limited_at_300_°C_by": "a saddle", "ωB97M-V_tunnelling_factor_at_the_highest_saddle": [1.1, 1.1, 1.0, 1.0]}, "doubts": ["A single product has to lose its energy in collisions, so at a reactor's low pressure the rate can be far lower, or the product may fall apart in another way.", "Only side-on paths were sought, and none by attack on the carbon's back or by radicals."], "run_times": ["search over shapes, conformers and spins, with the learned potential OrbMol-v2, 2 runs (35 to 43 atoms): 185 to 278 s each on 16 vCPUs (AMD EPYC, Intel Xeon).", "ωB97X-D3(BJ) relaxations and vibrations, and single points in four functionals, in PySCF (35 atoms): 6,619 s on 16 vCPUs (AMD EPYC).", "search over shapes, conformers and spins, with the learned potential OrbMol-v2 (8 atoms): 19 s on 4 vCPUs (AMD EPYC).", "ωB97X-D3(BJ) relaxations and vibrations, and single points in four functionals, in PySCF (8 atoms): 100 s on 4 vCPUs (AMD EPYC).", "ωB97X-D3(BJ) relaxations and vibrations, and single points in four functionals, in PySCF (43 atoms): 11,403 s on 32 vCPUs (AMD EPYC).", "search for a reaction's path, with the learned potential OrbMol-v2 (43 atoms): 3,997 s on 16 vCPUs (AMD EPYC).", "ωB97X-D3(BJ) saddle search and vibrations, and single points in four functionals, in PySCF (43 atoms): 27,777 s on 32 vCPUs (AMD EPYC).", "search for a reaction's path, with the learned potential OrbMol-v2 (43 atoms): 2,792 s on 32 vCPUs (AMD EPYC)."]}